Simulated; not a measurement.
{"formula": "SrNi2P3", "space_group": "P2_1/c", "property": "Bader charges", "method": {"name": "r²SCAN, with Bader's analysis of the density", "program": "our DFT code", "known_error": "In our tests on over 100 crystals, our DFT code's and VASP's mean charges of an element differed by 0.01 e in the median, and by about 0.3 e at most, in perchlorates, where our DFT code's match a calculation with all the electrons."}, "notes": ["Sites are numbered by element in the order of the structure's list, and are given only where an element's atoms differ by 0.05 e or more.", "A Bader charge is not an oxidation state: in a salt it's usually smaller, and in an alloy it also counts how the atoms share the space.", "Our own script averages the atoms' charges, and gives any maximum of the density on a bond between two like atoms of a non-metal or metalloid to those atoms."], "caution": "The crystal's structure or ground state is in some doubt; see the notes after the results.", "structure": {"cell": {"a": 8.059, "b": 5.467, "c": 10.714, "beta": 107.16}, "sites": [["Sr", "4e", 0.2438, 0.055, 0.3508], ["Ni", "2a", 0, 0, 0], ["Ni", "2b", 0.5, 0, 0], ["Ni", "4e", 0.3366, 0.5272, 0.1645], ["P", "4e", 0.0787, 0.1262, 0.5746], ["P", "4e", 0.2726, 0.6146, 0.5733], ["P", "4e", 0.4592, 0.1745, 0.1724]], "relaxed_in": "r²SCAN", "starting_structure": "a guess, made by putting other elements into a known structure and scaling its cell"}, "values": {"mean_charges_e": {"Sr": 1.49, "Ni": 0.01, "P": -0.51}, "charges_of_unlike_sites_e": {"Ni1": 0.06, "Ni2": 0.03, "Ni3": -0.02, "P1": -0.59, "P2": -0.45, "P3": -0.47}, "mean_basin_volumes_Å3": {"Sr": 19.9, "Ni": 15.6, "P": 20.5}}, "ground_state": {"method": "r²SCAN", "program": "our DFT code", "energy_above_hull_meV_per_atom": 42, "magnetic_order": "none"}, "notes_on_the_results": {"notes": ["The remaining notes are on the crystal's structure and ground state.", "In r²SCAN, a gap as narrow as this crystal's is often half the real one, or less."]}, "run_times": {"this_property": ["Our DFT code, r²SCAN single point with Bader charges (24 atoms, 96 k-points): 51 s on 16 vCPUs (Intel Xeon)."]}}